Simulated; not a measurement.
{"material": "Fm-3m CdF₂(110) on Pna2₁ CdP₂(100)", "family": "junctions of semiconductors and insulators", "design": {"substrate": "CdP2", "film": "CdF2", "fit": 1}, "method": "One abrupt interface between two stoichiometric slabs in vacuum, at 0 K, with the film strained to the substrate. Indices are on the axes of each space group's standard setting. Each crystal was relaxed beforehand in r²SCAN+rVV10 in VASP. The learned potential PET-MAD ranked its faces and endings, and with D3 chose the arrangement, and but for magnetic metals and some other magnets set the film's thinning and inner displacements and each slab's far face, which DFT holds as they are. r²SCAN+rVV10 in our DFT code (PAW, 480 eV, dipole correction) relaxed up to 6 Å on each side of the interface, and the same atoms of each slab alone, for up to three pairs of endings. The values are those of the pair with the highest work of separation less the cost of its two cuts, which is the potential's less what the bare slabs gain in DFT. Band edges are those of the unstrained bulk crystals in HSE06, plus any spin–orbit shift from r²SCAN in VASP, lined up by the atoms' potentials in each slab's middle, and followed to the interface along any field there.", "check_against_measurements": {"summary": "The valence offsets were compared with published measurements on 103 pairs, whatever face was measured, and the conduction offsets on 40, many of them derived from measured gaps. They were 0.91 and 0.93 eV off (root mean square). Half of the valence offsets were within 0.38 eV, but 19 missed by over 1 eV, and the worst by 3.9 eV. Sorted afterwards, those with a face that is said to be made neutral by a partly filled plane, or with a warning of a field, did no better than predicting no change, and those with a gap of over 6 eV were about 1.2 eV off. The work and the dipole are unchecked. About a fifth of the library was added after this comparison: most of its magnets, ordered alloys and semimetals, every crystal of over 24 atoms, and those with Pr, Nd or a noble gas.", "properties": {"valence offset": {"bar": "missed, with a mean error in a change of 0.92 eV, against a bar of 0.35 and 1.76 for predicting no change", "least_change_taken_as_resolved": "0.95 eV"}, "conduction offset": {"bar": "missed, with a mean error in a change of 0.70 eV, against a bar of 0.35 and 1.42 for predicting no change", "least_change_taken_as_resolved": "0.95 eV"}}}, "known_limit": "Our DFT code often warns that a k-mesh, which is shifted off Γ, lacks the crystal's symmetry. For 107 bulk crystals with that warning, the HSE06 gaps were within 0.1 eV of VASP's. Its effect on the slabs is untested.", "warnings": ["Nothing tests how far the two crystals would react in time, or whether this interface could be grown. Other faces, endings or oxygen contents can give very different values."], "substrate": {"formula": "CdP2", "space_group": "Pna2_1", "lattice_lengths_A": [9.919, 5.402, 5.17], "face": "(100)", "cells_in_the_ending": 1, "outer_planes_before_relaxing": "Cd, P at 0.3 Å, P₂ at 1.5 Å, P at 2.7 Å", "on_the_relaxed_bare_face": "each element's outermost atom lies at a depth of 0.0 Å for P and 0.3 Å for Cd", "hse06_gap_eV": 2.12, "r2scan_rvv10_gap_without_spin_orbit_coupling_eV": 1.6, "spin_orbit_coupling_included": true, "bare_ionisation_energy_eV": 5.06, "bare_electron_affinity_eV": 2.94}, "film": {"formula": "CdF2", "space_group": "Fm-3m", "lattice_lengths_A": [5.378, 5.378, 5.378], "face": "(110)", "cells_in_the_ending": 1, "outer_planes_before_relaxing": "CdF₂, CdF₂ at 1.9 Å", "on_the_relaxed_bare_face": "each element's outermost atom lies at a depth of 0.0 Å for F and 0.2 Å for Cd", "note": "The lattice lengths are the unstrained crystal's, and the bare levels the strained film's.", "hse06_gap_eV": 5.22, "r2scan_rvv10_gap_without_spin_orbit_coupling_eV": 3.74, "spin_orbit_coupling_included": true, "bare_ionisation_energy_eV": 8.94, "bare_electron_affinity_eV": 3.71}, "fit": "4 cells of CdF₂(110) on 3 of CdP₂(100), with [001] along [010], in 83.8 Å² and 192 atoms; the film is strained by +2.0% and +0.4% in the plane and −1.3% along its normal", "values": {"valence_offset_eV": -4.09, "conduction_offset_eV": -0.98, "work_of_separation_J_per_m2": 0.95, "shortest_distance_across_A": 2.31, "interface_dipole_eV": -0.21, "alignment": "staggered (type II), with the lower conduction edge in CdF₂ and the higher valence edge in CdP₂"}, "standard_errors": {}, "definitions": {"valence_offset_eV": "The film's valence edge less the substrate's.", "conduction_offset_eV": "The film's conduction edge less the substrate's.", "work_of_separation_J_per_m2": "The energy to part the interface into two relaxed slabs, with the film still strained.", "shortest_distance_across_A": "The shortest distance between an atom of the substrate and one of the film.", "interface_dipole_eV": "How far joining raises the film's levels against the substrate's, from where a common vacuum level puts them."}, "search": ["the learned potential PET-MAD, with D3's dispersion, relaxed 32 placings, and has a work of separation of 1.12 J/m² for this one", "CdP₂ ends, before relaxing and in one cell of its face, in Cd, P at 0.3 Å, P₂ at 1.5 Å, P at 2.7 Å", "CdF₂ ends, before relaxing and in one cell of its face, in CdF₂, CdF₂ at 1.9 Å"], "other_endings": [], "bonding": "shortest distance across 2.31 Å (F–Cd, the film's atom first); contacts within 1.17 times their covalent radii and 0.7 Å of both atoms' shortest: F–Cd 6.0 per nm² at 2.31–2.34 Å, Cd–P 3.6 per nm² at 2.51–2.65 Å", "structure": {"cell_A": [[0.0, 5.402, 0.0], [-15.51, 0.0, 0.0], [0.0, 0.0, 50.4]], "symbols": "Cd P P P P Cd Cd P P P P Cd Cd P P P P Cd Cd P P P P Cd Cd P P P P Cd Cd P P P P Cd Cd P P P P Cd Cd P P P P Cd Cd P P P P Cd Cd P P P P Cd Cd P P P P Cd Cd P P P P Cd Cd F F Cd F F Cd F F Cd F F Cd F F Cd F F Cd F F Cd F F Cd F F Cd F F Cd F F Cd F F Cd F F Cd F F Cd F F Cd F F Cd F F Cd F F Cd F F Cd F F Cd F F Cd F F Cd F F Cd F F Cd F F Cd F F Cd F F Cd F F Cd F F Cd F F Cd F F Cd F F Cd F F Cd F F Cd F F Cd F F Cd F F Cd F F Cd F F Cd F F", "substrate_atoms": 72, "positions_from_the_learned_potential_A": [[-7.55, 0.64, 7.17], [-5.82, 2.5, 6.89], [-6.93, 3.84, 8.18], [-9.63, 1.5, 8.33], [-8.55, 3.02, 9.44], [-10.33, 4.85, 9.78], [-7.75, 2.16, 11.67], [-5.96, 0.32, 12.01], [-6.98, 4.18, 13.13], [-9.57, 1.23, 13.25], [-8.55, 5.08, 14.38], [-10.34, 3.24, 14.71], [-7.75, 0.54, 16.63], [-5.96, 2.38, 16.97], [-6.98, 3.93, 18.09], [-9.57, 1.48, 18.21], [-8.55, 3.02, 19.34], [-10.34, 4.86, 19.67], [-7.77, 2.16, 21.56], [-5.99, 0.33, 21.85], [-7.02, 4.2, 22.95], [-9.58, 1.21, 23.1], [-8.55, 5.09, 24.2], [-10.33, 3.21, 24.59], [-2.38, 0.64, 7.17], [-0.65, 2.5, 6.89], [-1.76, 3.84, 8.18], [-4.46, 1.5, 8.33], [-3.38, 3.02, 9.44], [-5.16, 4.85, 9.78], [-2.58, 2.16, 11.67], [-0.79, 0.32, 12.01], [-1.81, 4.18, 13.13], [-4.4, 1.23, 13.25], [-3.38, 5.08, 14.38], [-5.17, 3.24, 14.71], [-2.58, 0.54, 16.63], [-0.79, 2.38, 16.97], [-1.81, 3.93, 18.09], [-4.4, 1.48, 18.21], [-3.38, 3.02, 19.34], [-5.17, 4.86, 19.67], [-2.57, 2.19, 21.65], [-0.79, 0.3, 21.97], [-1.77, 4.16, 23.14], [-4.42, 1.19, 23.15], [-3.45, 5.05, 24.29], [-5.3, 3.23, 24.59], [-12.72, 0.64, 7.17], [-10.99, 2.5, 6.89], [-12.1, 3.84, 8.18], [-14.8, 1.5, 8.33], [-13.72, 3.02, 9.44], [-15.5, 4.85, 9.78], [-12.92, 2.16, 11.67], [-11.13, 0.32, 12.01], [-12.15, 4.18, 13.13], [-14.74, 1.23, 13.25], [-13.72, 5.08, 14.38], [-15.51, 3.24, 14.71], [-12.92, 0.54, 16.63], [-11.13, 2.38, 16.97], [-12.15, 3.93, 18.09], [-14.74, 1.48, 18.21], [-13.72, 3.02, 19.34], [-15.51, 4.86, 19.67], [-12.96, 2.17, 21.6], [-11.15, 0.33, 21.85], [-12.14, 4.18, 22.98], [-14.72, 1.25, 23.22], [-13.53, 5.19, 24.31], [-15.32, 3.35, 24.8], [-2.36, 3.21, 43.32], [-0.43, 4.48, 43.51], [-0.42, 1.95, 43.51], [-0.42, 0.51, 41.7], [-2.36, 1.82, 41.57], [-2.36, 4.6, 41.56], [-2.36, 3.21, 39.71], [-0.42, 4.55, 39.75], [-0.42, 1.86, 39.75], [-0.42, 0.51, 37.87], [-2.36, 1.85, 37.87], [-2.36, 4.57, 37.87], [-2.36, 3.21, 36.0], [-0.42, 4.55, 36.0], [-0.42, 1.87, 36.0], [-0.42, 0.51, 34.12], [-2.36, 1.85, 34.12], [-2.36, 4.57, 34.12], [-2.36, 3.21, 32.24], [-0.42, 4.55, 32.24], [-0.42, 1.87, 32.24], [-0.43, 0.52, 30.49], [-2.4, 1.82, 30.35], [-2.46, 4.54, 30.4], [-2.29, 3.17, 28.54], [-0.54, 4.58, 28.72], [-0.35, 1.94, 28.67], [-0.42, 0.57, 26.93], [-2.33, 1.68, 26.8], [-1.31, 4.09, 26.29], [-6.24, 3.21, 43.32], [-4.3, 4.48, 43.51], [-4.3, 1.95, 43.51], [-4.3, 0.51, 41.7], [-6.24, 1.82, 41.57], [-6.24, 4.6, 41.56], [-6.24, 3.21, 39.71], [-4.3, 4.55, 39.75], [-4.3, 1.86, 39.75], [-4.3, 0.51, 37.87], [-6.24, 1.85, 37.87], [-6.24, 4.57, 37.87], [-6.24, 3.21, 36.0], [-4.3, 4.55, 36.0], [-4.3, 1.87, 36.0], [-4.3, 0.51, 34.12], [-6.24, 1.85, 34.12], [-6.24, 4.57, 34.12], [-6.24, 3.21, 32.24], [-4.3, 4.55, 32.24], [-4.3, 1.87, 32.24], [-4.31, 0.51, 30.42], [-6.33, 1.88, 30.31], [-6.21, 4.59, 30.24], [-6.21, 3.23, 28.42], [-4.12, 4.45, 28.32], [-4.42, 1.79, 28.49], [-4.2, 0.51, 26.66], [-6.01, 1.89, 26.26], [-6.09, 4.55, 26.5], [-10.11, 3.21, 43.32], [-8.18, 4.48, 43.51], [-8.17, 1.95, 43.51], [-8.18, 0.51, 41.7], [-10.11, 1.82, 41.57], [-10.11, 4.6, 41.56], [-10.11, 3.21, 39.71], [-8.18, 4.55, 39.75], [-8.17, 1.86, 39.75], [-8.18, 0.51, 37.87], [-10.12, 1.85, 37.87], [-10.12, 4.57, 37.87], [-10.12, 3.21, 36.0], [-8.18, 4.55, 36.0], [-8.18, 1.87, 36.0], [-8.18, 0.51, 34.12], [-10.12, 1.85, 34.12], [-10.12, 4.57, 34.12], [-10.12, 3.21, 32.24], [-8.18, 4.55, 32.24], [-8.18, 1.87, 32.24], [-8.18, 0.5, 30.39], [-10.09, 1.83, 30.22], [-10.04, 4.54, 30.34], [-10.16, 3.24, 28.42], [-8.21, 4.62, 28.33], [-8.13, 1.95, 28.21], [-8.05, 0.54, 26.53], [-10.22, 1.81, 26.36], [-10.48, 4.46, 26.48], [-13.99, 3.21, 43.32], [-12.06, 4.48, 43.51], [-12.05, 1.95, 43.51], [-12.05, 0.51, 41.7], [-13.99, 1.82, 41.57], [-13.99, 4.6, 41.56], [-13.99, 3.21, 39.71], [-12.05, 4.55, 39.75], [-12.05, 1.86, 39.75], [-12.06, 0.51, 37.87], [-13.99, 1.85, 37.87], [-13.99, 4.57, 37.87], [-13.99, 3.21, 36.0], [-12.06, 4.55, 36.0], [-12.06, 1.87, 36.0], [-12.06, 0.51, 34.12], [-13.99, 1.85, 34.12], [-13.99, 4.57, 34.12], [-13.99, 3.21, 32.24], [-12.06, 4.55, 32.24], [-12.06, 1.87, 32.24], [-12.03, 0.51, 30.42], [-13.91, 1.85, 30.38], [-13.98, 4.6, 30.41], [-13.98, 3.25, 28.61], [-11.99, 4.62, 28.58], [-12.12, 1.93, 28.32], [-12.2, 0.53, 26.6], [-14.36, 2.1, 26.44], [-14.07, 4.8, 27.06]], "relaxed_positions_A": [[-7.55, 0.64, 7.17], [-5.82, 2.5, 6.89], [-6.93, 3.84, 8.18], [-9.63, 1.5, 8.33], [-8.55, 3.02, 9.44], [-10.33, 4.85, 9.78], [-7.75, 2.16, 11.67], [-5.96, 0.32, 12.01], [-6.98, 4.18, 13.13], [-9.57, 1.23, 13.25], [-8.55, 5.08, 14.38], [-10.34, 3.24, 14.71], [-7.75, 0.54, 16.63], [-5.96, 2.38, 16.97], [-6.98, 3.93, 18.09], [-9.57, 1.48, 18.21], [-8.55, 3.02, 19.34], [-10.34, 4.86, 19.67], [-7.8, 2.13, 21.56], [-6.0, 0.33, 21.87], [-7.05, 4.19, 22.95], [-9.61, 1.23, 23.14], [-8.55, 5.09, 24.23], [-10.32, 3.24, 24.59], [-2.38, 0.64, 7.17], [-0.65, 2.5, 6.89], [-1.76, 3.84, 8.18], [-4.46, 1.5, 8.33], [-3.38, 3.02, 9.44], [-5.16, 4.85, 9.78], [-2.58, 2.16, 11.67], [-0.79, 0.32, 12.01], [-1.81, 4.18, 13.13], [-4.4, 1.23, 13.25], [-3.38, 5.08, 14.38], [-5.17, 3.24, 14.71], [-2.58, 0.54, 16.63], [-0.79, 2.38, 16.97], [-1.81, 3.93, 18.09], [-4.4, 1.48, 18.21], [-3.38, 3.02, 19.34], [-5.17, 4.86, 19.67], [-2.59, 2.17, 21.64], [-0.8, 0.29, 22.0], [-1.81, 4.15, 23.16], [-4.45, 1.18, 23.18], [-3.47, 5.05, 24.34], [-5.32, 3.23, 24.56], [-12.72, 0.64, 7.17], [-10.99, 2.5, 6.89], [-12.1, 3.84, 8.18], [-14.8, 1.5, 8.33], [-13.72, 3.02, 9.44], [-15.5, 4.85, 9.78], [-12.92, 2.16, 11.67], [-11.13, 0.32, 12.01], [-12.15, 4.18, 13.13], [-14.74, 1.23, 13.25], [-13.72, 5.08, 14.38], [-15.51, 3.24, 14.71], [-12.92, 0.54, 16.63], [-11.13, 2.38, 16.97], [-12.15, 3.93, 18.09], [-14.74, 1.48, 18.21], [-13.72, 3.02, 19.34], [-15.51, 4.86, 19.67], [-12.98, 2.15, 21.6], [-11.17, 0.31, 21.88], [-12.17, 4.16, 23.02], [-14.74, 1.25, 23.25], [-13.56, 5.19, 24.36], [-15.38, 3.34, 24.74], [-2.34, 3.22, 43.29], [-0.41, 4.49, 43.49], [-0.4, 1.96, 43.48], [-0.4, 0.52, 41.67], [-2.34, 1.83, 41.54], [-2.34, 4.6, 41.54], [-2.34, 3.22, 39.68], [-0.4, 4.56, 39.72], [-0.4, 1.87, 39.72], [-0.41, 0.52, 37.85], [-2.34, 1.86, 37.85], [-2.34, 4.58, 37.85], [-2.34, 3.22, 35.97], [-0.41, 4.56, 35.97], [-0.41, 1.88, 35.97], [-0.41, 0.52, 34.09], [-2.34, 1.86, 34.09], [-2.34, 4.58, 34.09], [-2.34, 3.22, 32.22], [-0.41, 4.56, 32.22], [-0.41, 1.88, 32.22], [-0.41, 0.53, 30.44], [-2.39, 1.85, 30.34], [-2.43, 4.57, 30.41], [-2.27, 3.21, 28.47], [-0.53, 4.59, 28.72], [-0.34, 1.95, 28.67], [-0.37, 0.58, 26.89], [-2.29, 1.64, 26.84], [-1.34, 4.09, 26.35], [-6.22, 3.22, 43.29], [-4.29, 4.49, 43.49], [-4.28, 1.96, 43.48], [-4.28, 0.52, 41.67], [-6.22, 1.83, 41.54], [-6.22, 4.6, 41.54], [-6.22, 3.22, 39.68], [-4.28, 4.56, 39.72], [-4.28, 1.87, 39.72], [-4.28, 0.52, 37.85], [-6.22, 1.86, 37.85], [-6.22, 4.58, 37.85], [-6.22, 3.22, 35.97], [-4.28, 4.56, 35.97], [-4.28, 1.88, 35.97], [-4.28, 0.52, 34.09], [-6.22, 1.86, 34.09], [-6.22, 4.58, 34.09], [-6.22, 3.22, 32.22], [-4.28, 4.56, 32.22], [-4.28, 1.88, 32.22], [-4.28, 0.52, 30.34], [-6.28, 1.88, 30.32], [-6.2, 4.59, 30.24], [-6.21, 3.24, 28.39], [-4.1, 4.54, 28.35], [-4.38, 1.86, 28.47], [-4.22, 0.56, 26.62], [-6.07, 1.95, 26.35], [-6.09, 4.61, 26.56], [-10.1, 3.22, 43.29], [-8.16, 4.49, 43.49], [-8.16, 1.96, 43.48], [-8.16, 0.52, 41.67], [-10.1, 1.83, 41.54], [-10.1, 4.6, 41.54], [-10.1, 3.22, 39.68], [-8.16, 4.56, 39.72], [-8.16, 1.87, 39.72], [-8.16, 0.52, 37.85], [-10.1, 1.86, 37.85], [-10.1, 4.58, 37.85], [-10.1, 3.22, 35.97], [-8.16, 4.56, 35.97], [-8.16, 1.88, 35.97], [-8.16, 0.52, 34.09], [-10.1, 1.86, 34.09], [-10.1, 4.58, 34.09], [-10.1, 3.22, 32.22], [-8.16, 4.56, 32.22], [-8.16, 1.88, 32.22], [-8.16, 0.52, 30.31], [-10.09, 1.86, 30.25], [-10.0, 4.57, 30.36], [-10.13, 3.21, 28.39], [-8.2, 4.58, 28.33], [-8.11, 1.89, 28.31], [-8.05, 0.56, 26.52], [-10.18, 1.84, 26.46], [-10.51, 4.49, 26.53], [-13.97, 3.22, 43.29], [-12.04, 4.49, 43.49], [-12.03, 1.96, 43.48], [-12.03, 0.52, 41.67], [-13.97, 1.83, 41.54], [-13.97, 4.6, 41.54], [-13.97, 3.22, 39.68], [-12.04, 4.56, 39.72], [-12.03, 1.87, 39.72], [-12.04, 0.52, 37.85], [-13.98, 1.86, 37.85], [-13.98, 4.58, 37.85], [-13.98, 3.22, 35.97], [-12.04, 4.56, 35.97], [-12.04, 1.88, 35.97], [-12.04, 0.52, 34.09], [-13.98, 1.86, 34.09], [-13.98, 4.58, 34.09], [-13.98, 3.22, 32.22], [-12.04, 4.56, 32.22], [-12.04, 1.88, 32.22], [-12.02, 0.51, 30.34], [-13.9, 1.86, 30.39], [-13.98, 4.61, 30.42], [-13.96, 3.24, 28.57], [-11.97, 4.44, 28.68], [-12.12, 1.8, 28.33], [-12.18, 0.59, 26.47], [-14.35, 2.22, 26.48], [-14.0, 4.97, 27.23]], "largest_force_eV_per_A": 0.049}, "run_times": ["structure search with the learned potential PET-MAD and D3 (192 atoms): 676 s on 16 vCPUs (AMD EPYC).", "r²SCAN+rVV10 potentials and edges of a bulk crystal in our DFT code, 2 runs (3 to 12 atoms): 7 to 8 s each on 16 vCPUs (AMD EPYC).", "HSE06 band edges of a bulk crystal in our DFT code, 2 runs (3 to 12 atoms): 5 to 13 s each on 16 vCPUs (AMD EPYC).", "r²SCAN+rVV10 relaxation of a slab in our DFT code, 3 runs (72 to 192 atoms): 104 to 1,181 s each on 16 vCPUs (AMD EPYC).", "r²SCAN+rVV10 single point of a slab in our DFT code, 3 runs (72 to 192 atoms): 41 to 377 s each on 16 vCPUs (AMD EPYC, Intel Xeon)."]}